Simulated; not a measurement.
{"property": "nucleation of a metal on a surface: a small cluster", "metal": "Co", "atoms": 2, "substrate": "Si(100)-(2×1), with one OH and one H on each dimer, and every OH on the same side of the row", "series": ["Co clusters on Si(100)-(2×1), with one OH and one H on each dimer, and every OH on the same side of the row, by the number of atoms", "Clusters of 2 atoms on Si(100)-(2×1), with one OH and one H on each dimer, and every OH on the same side of the row, by the metal", "Clusters of 2 Co atoms, by the substrate"], "slab": "The slab was cut from the bulk crystal, with 7 atomic layers and an H-capped back. The lowest 2 layers and their H are held. Its cell has 84 atoms.", "method": "Plane-wave PAW DFT, with a dipole correction, a 2×2 k-mesh shifted off Γ and 0.03 eV of Gaussian smearing, from which the energies are extrapolated to none. r²SCAN+rVV10 (cutoff 570 eV) chose the structures. PBEsol (510 eV) and rev-vdW-DF2 (510 eV) relaxed those again wherever they give a value, with no wider search. All are on r²SCAN+rVV10's lattice. HSE06+D3(BJ) (510 eV) gives single points on r²SCAN+rVV10's structures. In the DFT code each final energy had a search for lower electronic states with collinear spins, which doesn't try every magnetic order. There is no spin–orbit, zero-point or thermal term, and no vibrations were calculated. The free atom is in each method's lowest state, which needn't be the real atom's.", "search": "The learned potentials PET-MAD-S v1.6.0 and PET-OMat-S v1.0.0 (with D3) and a third one relaxed 430 random, grown and altered starts, and any that split or came within 4.3 Å of its periodic image was dropped. r²SCAN+rVV10 at 450 eV on a 1×1 k-mesh shifted off Γ began to relax 8 of their low structures, and went on with 2, of which 1 had the full settings. A potential also chose some of the relaxations' steps, but every structure here ends on DFT's own forces (at most 0.06 eV/Å, or 0.08 in the other relaxed methods).", "definitions": "On the learned potentials most of this metal's clusters break bonds of this surface, so flat and heaped ones aren't compared. The energies are of the lowest structure that was met by relaxing clusters onto the surface, and include any reaction, so the binding against free atoms is only a lower bound. A positive binding is a gain.", "known_errors": "This method missed our own marks against measurements. In r²SCAN+rVV10, dimers' binding on metals had a median error of 47% (0.09 eV; always guessing the measured median gives 34%), too strong in 6 of 14, with the right sign in 10 of 11 changes over 0.1 eV. Lone atoms' binding, nearly all on metals, had a median error of 26% (0.53 eV; always guessing the measured median gives 15%), too strong in 21 of 26, with the right sign in 48 of 62 changes over 0.1 eV. Whether the flat cluster of six is the lower gave the observed wetting in 50 of 59 pairs, and wrongly said 'wets' in 9 and 'does not wet' in 0, while guessing that metals alone are wetted gets 50. No nitride, silica or passivated face was among these. A search of twice the effort from another seed, on 5 random pairs of this sort, ended over 0.1 eV lower for 3 of 10 structures and as much higher for 1 (by at most 0.6 eV, or 4% of that one's binding against free atoms).", "doubts": ["Some of these results are doubtful; see the notes after them."], "energies_eV": {"binding per atom, against lone adatoms": {"r²SCAN+rVV10": -0.27, "PBEsol": -0.49, "HSE06+D3(BJ)": -0.03}, "energy per atom over the bulk metal": {"r²SCAN+rVV10": 1.44, "PBEsol": 1.15, "rev-vdW-DF2": 1.4}, "binding per atom, against free atoms": {"r²SCAN+rVV10": 3.45, "PBEsol": 4.67, "rev-vdW-DF2": 3.77, "HSE06+D3(BJ)": 2.25}}, "agreement_on_the_sign": {"binding per atom, against lone adatoms": "too close to tell, as a value is within 0.04 eV of zero"}, "structures_in_r²SCAN+rVV10": {"surface_cell_ang": [[10.87, 0.0], [0.0, 10.87]], "lowest": {"shape": "a line", "raised_atoms": 0, "distances_between_neighbours_ang": [2.61], "each_atom's_nearest_in_the_slab_ang": ["Si 2.18, Si 2.21, Si 2.24, Si 2.30, Si 2.31, Si 2.33", "H 1.73, H 1.74, Si 2.24, Si 2.24, Si 2.24"], "heights_over_the_clean_slab's_highest_atom_but_H_ang": [-2.02, -0.69], "largest_move_of_a_slab_atom_but_H_ang": 0.31, "bader_charge_e": -0.64, "atoms'_Hirshfeld_moments_muB": [0.3, 1.5], "moment_of_the_cell_muB": 2.0, "highest_filled_and_lowest_empty_level_on_the_mesh_from_the_vacuum_eV": [-4.43, -3.57], "binding_within_the_cluster_lifted_off_and_frozen_eV": 1.62, "binding_of_that_frozen_cluster_to_the_slab_eV": 5.28, "distance_to_its_periodic_image_ang": 9.5, "atoms_from_its_middle_ang": ["Co -0.80 0.79 -0.67", "Co 0.80 -0.79 0.67"], "nearest_slab_atoms_ang": ["H -0.44 -1.85 1.26", "H 1.84 0.46 1.26", "Si -2.26 2.26 -1.33", "Si -0.79 0.79 -2.88", "Si 0.66 -0.65 -1.57", "Si -1.20 -1.41 -0.14", "Si 1.41 1.21 -0.14", "Si -3.02 0.39 -0.10", "Si -0.40 3.01 -0.08"]}}, "states_in_HSE06+D3(BJ)": {"lowest": {"moment_of_the_cell_muB": 2.0, "highest_filled_and_lowest_empty_level_on_the_mesh_from_the_vacuum_eV": [-4.62, -3.1]}, "clean slab": {"band_edges_from_the_vacuum_on_a_2x2_mesh_through_Gamma_eV": [-5.15, -3.41]}}, "lone_adatom": {"binding_against_the_free_atom_eV": {"r²SCAN+rVV10": 3.73, "PBEsol": 5.16, "HSE06+D3(BJ)": 2.28}, "in_r²SCAN+rVV10": {"each_atom's_nearest_in_the_slab_ang": ["Si 2.11, Si 2.19, Si 2.27, Si 2.28, Si 2.28, Si 2.40"], "heights_over_the_clean_slab's_highest_atom_but_H_ang": [-1.98], "largest_move_of_a_slab_atom_but_H_ang": 0.21, "bader_charge_e": -0.72, "atoms'_Hirshfeld_moments_muB": [0.5], "moment_of_the_cell_muB": 1.0, "highest_filled_and_lowest_empty_level_on_the_mesh_from_the_vacuum_eV": [-4.57, -4.0]}}, "free_atom's_unpaired_electrons": {"r²SCAN+rVV10": 3.0, "PBEsol": 3.0, "rev-vdW-DF2": 3.0, "HSE06+D3(BJ)": 3.0}, "bulk_metal_cohesive_energy_eV": {"r²SCAN+rVV10": 4.89, "PBEsol": 5.82, "rev-vdW-DF2": 5.17}, "fcc_Co_over_the_hcp_that_is_the_reference_eV": {"r²SCAN+rVV10": -0.04, "PBEsol": 0.02, "rev-vdW-DF2": 0.02}, "clean_slab_in_r²SCAN+rVV10": {"band_edges_from_the_vacuum_on_a_2x2_mesh_through_Gamma_eV": [-4.86, -3.55]}, "notes_on_the_results": {"doubts": ["The lone adatom lies 2.0 Å below the slab's highest atom but H, and so in the surface or a hollow of it.", "An atom of the lowest cluster lies 2.0 Å below the slab's highest atom but H, and so in the surface or a hollow of it.", "On the learned potentials, bonds of the slab parted under 96% of the clusters of four that were let down on it. Such structures are many, so a lower one may well have been missed, for the lone adatom too."]}, "run_times": ["relaxations with a learned potential, and not DFT, 3 runs (85 to 86 atoms): 10 to 19 s each on one shared H100.", "search for a cluster's structures on the learned potential PET-MAD-S v1.6.0, 2 runs (85 to 86 atoms): 499 to 829 s each on 8 vCPUs (AMD EPYC, Intel Xeon).", "search for a cluster's structures on the learned potential PET-OMat-S v1.0.0, 2 runs (85 to 86 atoms): 766 to 1,137 s each on 8 vCPUs (AMD EPYC).", "r²SCAN+rVV10 points of a first look at a cluster, in the DFT code, 12 runs (85 to 86 atoms): 71 to 281 s each on 8 vCPUs (AMD EPYC, Intel Xeon).", "r²SCAN+rVV10 points of a first look at a cluster (first steps chosen on PET-MAD-S v1.6.0, corrected to them), in the DFT code, 2 runs (85 to 86 atoms): 113 to 316 s each on 8 vCPUs (AMD EPYC 9755, Intel Xeon).", "r²SCAN+rVV10 points of a first look at a cluster (first steps chosen on PET-OMat-S v1.0.0, corrected to them), in the DFT code, 2 runs (85 to 86 atoms): 168 to 200 s each on 8 vCPUs (AMD EPYC 9755).", "r²SCAN+rVV10 points that relax a cluster (first steps chosen on PET-MAD-S v1.6.0, corrected to them), in the DFT code (86 atoms): 45 s on 8 vCPUs (AMD EPYC).", "r²SCAN+rVV10 points that relax a cluster, in the DFT code, 3 runs (85 to 86 atoms): 125 to 872 s each on 8 vCPUs (Intel Xeon).", "r²SCAN+rVV10 points that relax a cluster, with the search for lower states (first steps chosen on PET-MAD-S v1.6.0, corrected to them), in the DFT code (86 atoms): 602 s on 16 vCPUs (Intel Xeon).", "PBEsol points that relax a cluster, with the search for lower states (first steps chosen on PET-MAD-S v1.6.0, corrected to them), in the DFT code (86 atoms): 506 s on 16 vCPUs (Intel Xeon).", "rev-vdW-DF2 points that relax a cluster, with the search for lower states (first steps chosen on PET-MAD-S v1.6.0, corrected to them), in the DFT code (86 atoms): 156 s on 16 vCPUs (AMD EPYC).", "HSE06+D3(BJ) single point of a cluster on its slab, with the search for lower states, in the DFT code, 2 runs (85 to 86 atoms): 41 to 77 s each on one H100.", "r²SCAN+rVV10 single points of a cluster lifted off its slab, with the search for lower states, in the DFT code (2 atoms): 413 s on 8 vCPUs (AMD EPYC 9755).", "r²SCAN+rVV10 relaxation of a clean slab (84 atoms): 147 s on 16 vCPUs (Intel Xeon).", "test of whether clusters break a slab's bonds, on the learned potential PET-MAD-S v1.6.0 (88 atoms): 220 s on 4 vCPUs (Intel Xeon).", "test of whether clusters break a slab's bonds, on the learned potential PET-OMat-S v1.0.0 (88 atoms): 183 s on 4 vCPUs (Intel Xeon).", "drawing of a cluster's random starts, 5 runs (85 to 87 atoms): 2 to 3 s each on 4 vCPUs (AMD EPYC).", "r²SCAN+rVV10 points that relax a cluster (first steps chosen on PET-OMat-S v1.0.0, corrected to them), in the DFT code (85 atoms): 121 s on 8 vCPUs (AMD EPYC 9755).", "r²SCAN+rVV10 points that relax a cluster, with the search for lower states, in the DFT code (85 atoms): 328 s on 16 vCPUs (Intel Xeon 6975P-C).", "PBEsol relaxation of a clean slab, 2 runs (84 atoms): 34 to 53 s each on 16 vCPUs (AMD EPYC, Intel Xeon Platinum 8488C).", "PBEsol points that relax a cluster, with the search for lower states, in the DFT code (85 atoms): 86 s on 16 vCPUs (AMD EPYC).", "rev-vdW-DF2 relaxation of a clean slab, 2 runs (84 atoms): 42 to 206 s each on 16 vCPUs (AMD EPYC, Intel Xeon 6975P-C).", "rev-vdW-DF2 points that relax a cluster, with the search for lower states, in the DFT code, 3 runs (85 atoms): 581 to 1,237 s each on 16 vCPUs (AMD EPYC, Intel Xeon).", "r²SCAN+rVV10 single point of a clean slab, with the search for lower states, in the DFT code (84 atoms): 63 s on 16 vCPUs (AMD EPYC).", "r²SCAN+rVV10 states of a free atom in the DFT code (1 atoms): 275 s on 8 vCPUs (AMD EPYC).", "r²SCAN+rVV10 relaxation of a bulk metal in the DFT code, 2 runs (1 to 2 atoms): 14 to 17 s each on 8 vCPUs (AMD EPYC).", "r²SCAN+rVV10 single point of a clean slab, for its band edges, in the DFT code (84 atoms): 10 s on 32 vCPUs (AMD EPYC).", "PBEsol single point of a clean slab, with the search for lower states, in the DFT code (84 atoms): 29 s on 16 vCPUs (AMD EPYC).", "PBEsol states of a free atom in the DFT code (1 atoms): 52 s on 8 vCPUs (AMD EPYC).", "PBEsol relaxation of a bulk metal in the DFT code, 2 runs (1 to 2 atoms): 7 to 13 s each on 8 vCPUs (AMD EPYC).", "rev-vdW-DF2 single point of a clean slab, with the search for lower states, in the DFT code (84 atoms): 103 s on 16 vCPUs (AMD EPYC 9755).", "rev-vdW-DF2 states of a free atom in the DFT code (1 atoms): 67 s on 8 vCPUs (AMD EPYC).", "rev-vdW-DF2 relaxation of a bulk metal in the DFT code, 2 runs (1 to 2 atoms): 10 to 15 s each on 8 vCPUs (AMD EPYC).", "HSE06+D3(BJ) single point of a clean slab, with the search for lower states, in the DFT code (84 atoms): 336 s on 32 vCPUs (AMD EPYC).", "HSE06+D3(BJ) states of a free atom in the DFT code (1 atoms): 136 s on 8 vCPUs (AMD EPYC).", "HSE06+D3(BJ) single point of a clean slab, for its band edges, in the DFT code (84 atoms): 23 s on 32 vCPUs (AMD EPYC)."]}